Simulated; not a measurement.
{"formula": "Sr4AlSn3", "space_group": "Pmm2", "property": "Bader charges", "method": {"name": "r²SCAN, with Bader's analysis of the density", "program": "our DFT code", "known_error": "In our tests on over 100 crystals, our DFT code's and VASP's mean charges of an element differed by 0.01 e in the median, and by about 0.3 e at most, in perchlorates, where our DFT code's match a calculation with all the electrons."}, "notes": ["Sites are numbered by element in the order of the structure's list, and are given only where an element's atoms differ by 0.05 e or more.", "A Bader charge is not an oxidation state: in a salt it's usually smaller, and in an alloy it also counts how the atoms share the space.", "Our own script averages the atoms' charges, and gives any maximum of the density on a bond between two like atoms of a non-metal or metalloid to those atoms.", "Electrons between the atoms, as in an electride, count as an atom's unless the density has a maximum there.", "The values leave out spin–orbit coupling."], "structure": {"cell": {"a": 4.545, "b": 5.03, "c": 12.088}, "sites": [["Sr", "1a", 0, 0, 0], ["Sr", "1b", 0, 0.5, 0.4963], ["Sr", "1c", 0.5, 0, 0.7232], ["Sr", "1d", 0.5, 0.5, 0.2253], ["Al", "1a", 0, 0, 0.2922], ["Sn", "1b", 0, 0.5, 0.7838], ["Sn", "1c", 0.5, 0, 0.4322], ["Sn", "1d", 0.5, 0.5, 0.9377]], "relaxed_in": "r²SCAN", "starting_structure": "a guess, made by putting other elements into a known structure and scaling its cell"}, "values": {"mean_charges_e": {"Sr": 1.33, "Al": -0.72, "Sn": -1.54}, "charges_of_unlike_sites_e": {"Sn1": -1.3, "Sn2": -2.02, "Sn3": -1.29}, "mean_basin_volumes_Å3": {"Sr": 22.9, "Al": 39.7, "Sn": 48.3}}, "ground_state": {"method": "r²SCAN", "program": "our DFT code", "energy_above_hull_meV_per_atom": 28, "magnetic_order": "none"}, "run_times": {"this_property": ["Our DFT code, r²SCAN single point with Bader charges (8 atoms, 336 k-points): 40 s on 4 vCPUs (AMD EPYC)."]}}